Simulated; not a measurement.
{"material": "amorphous Al₆₁Ta₂₈Si₁₁ oxide", "family": "silicate, aluminate and oxynitride glasses", "design": {"Al": 61, "Mg": 0, "Sr": 0, "La": 0, "Y": 0, "Sc": 0, "Ta": 28, "Ti": 0, "nitrogen": 0}, "nominal_atomic_percent": {"Al": 21.52, "Ta": 9.88, "Si": 3.88, "O": 64.73}, "method": "One small cell of this glass, which a learned potential quenched from the melt. r²SCAN in the DFT code relaxed the atoms without spin, in a cell whose volume the potential had set, and HSE06 was run on the result. A gap lies between a cell's highest filled and lowest empty levels at Γ, so tail and defect states count. The formation energy is from the elements' crystals and O₂ and N₂ molecules, with no correction. The quench is many orders of magnitude faster than any real melt's, and the glass has no hydrogen or pores, so a deposited film may be denser or lighter. This composition may crystallise or unmix when it is really melted.", "check_against_measurements": "None of these values has been checked against measurements.", "atoms_in_the_cell": {"Al": 18, "O": 53, "Si": 3, "Ta": 8}, "shows_crystalline_order": false, "formation_energy_ev_per_atom": -3.042, "r2scan_gap_ev": 3.923, "hse06_gap_ev": 5.093, "relaxation": {"converged": true, "steps": 8, "energy_change_ev": -0.191, "largest_force_left_ev_per_angstrom": 0.03}, "structure_from_the_learned_potential": {"cubic_cell_side_angstrom": 10.268, "positions_angstrom": {"Al": [[7.888, 1.519, 5.507], [8.068, 2.162, 0.375], [3.808, 8.239, 9.961], [1.752, 7.848, 6.739], [8.285, 3.423, 7.614], [10.057, 3.917, 9.874], [7.158, 8.461, 4.642], [4.834, 8.59, 6.959], [5.823, 3.244, 5.634], [2.94, 6.411, 1.96], [0.806, 7.087, 10.014], [7.793, 0.144, 8.293], [3.979, 0.801, 1.297], [3.646, 5.586, 6.129], [9.641, 0.167, 3.869], [4.893, 0.359, 4.806], [7.495, 6.94, 2.115], [0.164, 3.079, 4.448]], "O": [[2.211, 0.573, 1.173], [10.038, 3.902, 7.756], [7.56, 3.419, 5.96], [8.958, 9.144, 7.954], [4.558, 9.262, 0.952], [9.854, 4.699, 4.489], [7.036, 2.63, 1.701], [3.93, 7.533, 2.839], [4.485, 1.293, 9.907], [8.885, 7.298, 3.119], [3.429, 7.337, 6.445], [1.011, 0.023, 4.517], [5.623, 8.967, 5.317], [4.211, 2.405, 2.025], [5.388, 5.131, 6.101], [9.752, 10.224, 2.168], [0.457, 0.595, 8.978], [8.292, 3.457, 9.438], [8.254, 9.845, 4.788], [3.821, 10.189, 6.24], [3.824, 9.137, 8.469], [0.009, 5.594, 0.005], [5.945, 7.208, 7.578], [4.578, 10.205, 3.103], [1.041, 2.494, 5.929], [3.396, 1.727, 4.679], [0.266, 8.834, 10.189], [1.295, 9.568, 7.025], [7.402, 5.267, 7.777], [8.274, 1.528, 7.269], [0.779, 7.259, 5.427], [0.943, 7.615, 8.291], [6.735, 5.43, 2.497], [2.733, 4.793, 7.407], [6.194, 1.488, 5.03], [1.486, 3.354, 9.587], [4.906, 6.922, 9.892], [7.455, 6.872, 5.405], [7.814, 0.625, 9.955], [9.216, 1.84, 4.346], [6.071, 10.101, 7.773], [9.845, 2.333, 0.742], [5.262, 3.653, 3.95], [2.613, 1.641, 7.667], [1.372, 6.318, 2.706], [2.473, 7.246, 0.409], [7.578, 6.912, 0.364], [5.812, 4.5, 0.066], [6.485, 8.288, 2.824], [3.718, 4.828, 2.089], [5.091, 2.514, 7.171], [1.41, 2.988, 3.224], [2.952, 4.786, 4.751]], "Si": [[6.645, 6.118, 6.554], [0.223, 9.274, 8.455], [4.913, 8.727, 2.487]], "Ta": [[1.625, 3.362, 7.762], [0.051, 6.407, 3.959], [3.215, 3.401, 3.479], [5.74, 3.935, 1.983], [0.443, 0.533, 0.666], [4.515, 0.987, 8.111], [6.443, 6.044, 9.463], [2.05, 0.79, 5.839]]}}, "structure_relaxed_by_dft": {"cubic_cell_side_angstrom": 10.268, "positions_angstrom": {"Al": [[7.887, 1.547, 5.525], [8.079, 2.185, 0.367], [3.81, 8.228, 9.967], [1.726, 7.847, 6.734], [8.304, 3.445, 7.605], [10.072, 3.936, 9.892], [7.161, 8.446, 4.646], [4.808, 8.6, 6.975], [5.836, 3.254, 5.635], [2.944, 6.384, 1.953], [0.795, 7.099, 10.025], [7.819, 0.159, 8.3], [3.958, 0.806, 1.263], [3.631, 5.591, 6.103], [9.611, 0.164, 3.844], [4.894, 0.356, 4.817], [7.49, 6.932, 2.116], [0.153, 3.044, 4.414]], "O": [[2.187, 0.571, 1.151], [10.056, 3.927, 7.728], [7.575, 3.429, 5.946], [8.96, 9.143, 7.945], [4.545, 9.278, 0.955], [9.875, 4.68, 4.461], [7.048, 2.662, 1.696], [3.966, 7.494, 2.808], [4.511, 1.321, 9.887], [8.885, 7.274, 3.119], [3.405, 7.343, 6.421], [0.994, 0.091, 4.498], [5.626, 8.955, 5.333], [4.211, 2.381, 2.024], [5.375, 5.14, 6.098], [9.737, 10.173, 2.152], [0.46, 0.576, 8.983], [8.315, 3.489, 9.439], [8.256, 9.817, 4.783], [3.837, 10.212, 6.261], [3.832, 9.12, 8.486], [0.017, 5.603, 0.051], [5.913, 7.212, 7.592], [4.583, 10.175, 3.13], [1.029, 2.477, 5.908], [3.401, 1.713, 4.668], [0.231, 8.828, 10.189], [1.289, 9.573, 6.99], [7.396, 5.278, 7.778], [8.296, 1.546, 7.274], [0.744, 7.256, 5.425], [0.934, 7.617, 8.292], [6.722, 5.428, 2.514], [2.72, 4.817, 7.398], [6.19, 1.482, 5.081], [1.513, 3.401, 9.582], [4.939, 6.932, 9.967], [7.435, 6.866, 5.415], [7.887, 0.64, 9.958], [9.17, 1.841, 4.302], [6.079, 10.138, 7.789], [9.862, 2.343, 0.752], [5.263, 3.626, 3.95], [2.623, 1.687, 7.64], [1.369, 6.293, 2.719], [2.474, 7.238, 0.413], [7.591, 6.854, 0.36], [5.849, 4.506, 0.091], [6.487, 8.279, 2.823], [3.717, 4.798, 2.082], [5.149, 2.551, 7.224], [1.401, 2.958, 3.191], [2.941, 4.732, 4.747]], "Si": [[6.626, 6.127, 6.575], [0.215, 9.267, 8.461], [4.908, 8.721, 2.485]], "Ta": [[1.619, 3.387, 7.769], [0.047, 6.386, 3.965], [3.192, 3.369, 3.455], [5.745, 3.928, 2.027], [0.413, 0.537, 0.662], [4.536, 1.017, 8.095], [6.433, 6.019, 9.474], [2.038, 0.802, 5.845]]}}, "run_times": ["a learned potential's quench at 7 K/ps in LAMMPS, 4 melts to a run, 4 runs (397 to 402 atoms): 2,903 to 4,161 s each on 4 vCPUs (AMD EPYC).", "a learned potential's quench of 6 small cells in LAMMPS (82 atoms): 172 s on 4 vCPUs (Intel Xeon).", "r²SCAN relaxation, 6 runs (77 to 82 atoms): 26 to 54 s each on 16 vCPUs (AMD EPYC).", "r²SCAN single point, 6 runs (77 to 82 atoms): 6 to 12 s each on 16 vCPUs (AMD EPYC, Intel Xeon).", "HSE06 single point, 6 runs (77 to 82 atoms): 14 to 49 s each on 16 vCPUs (AMD EPYC, Intel Xeon)."]}